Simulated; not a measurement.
{"series": "Co in place of Ir at the dislocations of Ir", "what_changes": "the dislocation", "about": "These values are gathered from the members' own records, and the series may have further members that aren't given here. A pair of members is compared in the methods that have both. The methods disagree on it if two put it in opposite orders, each by more than any stated margin, and it's otherwise too close to tell if one is within that margin. Signs are counted likewise. A percentage is null where the mean size is within the margin. Agreement between methods doesn't show that they're right.", "quantities": [{"quantity": "the binding energy at the best place found, in eV (positive for attraction)", "methods_and_checks": ["Plane-wave PAW DFT, on periodic arrays of dislocations 1 to 4 nm apart. PBEsol relaxed the structures, or RPBE those of Fe, Co and Ni, and the other methods are single points. This kind of calculation narrowly missed its check against measurements. r²SCAN gave 9 of 13 bindings within a factor of 1.5 (median error 18%), while H in Al, N in Fe, O in Ta and Ag in Al were 36 to 70% too weak. Differences between like cases had 13 of 16 signs right, but a median error of 53%, where 50% was allowed. That covers only the hosts Al, Fe, Ni, Cu, Ag, Ta and W."], "members": [{"member": "1/2⟨110⟩ 60° dislocation", "note": "Its record lists doubts."}, {"member": "1/2⟨110⟩ edge dislocation", "RPBE": 0.4}]}]}